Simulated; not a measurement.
{"property": "segregation of a dopant, solute or vacancy to a planar fault", "host": "GaSb", "host_structure": "zinc-blende", "fault": "coherent twin boundary on (1 1 1)", "guest": "interstitial Cu, at a charge of +1", "series": ["Interstitials at the coherent twin boundary on (1 1 1) in zinc-blende GaSb"], "definition": "A segregation energy is that of the cell with the guest at a site, less that with it at the reference, 7.1 Å from the fault's middle. A negative one means that the fault binds the guest. The twin is a rotated one, which keeps the crystal's polarity. The cell has a uniform background of opposite charge, and no free carriers. The record is for this charge alone, which needn't be the stable one. The fault is polar: in r²SCAN an electron's potential energy steps by −0.009 eV across it, as the height rises towards the cation face. So a positive guest lies 0.009 eV higher anywhere above the fault, until free carriers screen the step. Its energies are shifted to count from the crystal on the other side, with the repeated cell's own field taken out. Every method takes r²SCAN's step, so they agree more than they otherwise would.", "method": "r²SCAN, with plane waves and PAW, in a fixed periodic cell of 240 sites, in which the faults lie 18 Å apart and the guest 15.0 Å from its images. The learned potential PET-MAD, which knows no charge, relaxed 25 starts, in the empty spheres and bonds near the fault and far from it. r²SCAN relaxed every atom from 21 starts, among them the potential's lowest forms, shaken and without symmetry. The plane waves faded out smoothly about a cutoff of 450 eV, with Gaussian smearing of 0.01 eV, and energies are taken to zero width. The k-mesh was 2×2×1, shifted off Γ. The DFT code's search for lower electronic states ran on each final structure, and included magnetic ones. HSE06 and PBEsol repeated the main sites as single points on r²SCAN's structures, at 360 and 360 eV. The structures were scaled by 0.997 for PBEsol, which brings the pure host to that functional's own volume. There is no spin–orbit coupling, and no vibration or temperature. Neighbours are listed out to 3.24 Å, or to 1.22 times the nearest one's distance if that is more.", "known_errors": "No segregation energy has been checked against a measurement. Wider or longer cells moved ten guests' energies by 0.003 eV (3%) on average, and at most by 0.019. A search with about three times the starts, and harder shakes, changed one of 32 cases drawn at random by over 0.01 eV: an interstitial H, by 0.08. None of those guests had a lone pair.", "segregation_energy_on_the_lowest_site_found_in_the_fault's_own_layers_eV": {"r2SCAN": -0.053, "HSE06": -0.03, "PBEsol": -0.059}, "agreement": "The methods agree on the sign. They span 0.029, or 61% of their mean size.", "sites": [{"height_ang": 0.03, "segregation_energy_eV": {"r2SCAN": -0.053, "HSE06": -0.03, "PBEsol": -0.059}, "r2SCAN": {"neighbours_ang": "1 Ga at 2.485, 1 Sb at 2.569, 2 Ga at 2.619, 2 Sb at 2.635", "bader_charge_e": 0.06, "gap_on_a_mesh_that_misses_the_band_edges_eV": 0.93}}, {"height_ang": -1.71, "segregation_energy_eV": {"r2SCAN": -0.039}, "r2SCAN": {"neighbours_ang": "3 Ga at 2.586, 3 Sb at 2.637", "bader_charge_e": 0.09, "gap_on_a_mesh_that_misses_the_band_edges_eV": 0.86}}, {"height_ang": 1.83, "segregation_energy_eV": {"r2SCAN": -0.048}, "r2SCAN": {"neighbours_ang": "3 Ga at 2.587, 3 Sb at 2.636", "bader_charge_e": 0.09, "gap_on_a_mesh_that_misses_the_band_edges_eV": 0.9}}, {"height_ang": 3.52, "segregation_energy_eV": {"r2SCAN": -0.02}, "r2SCAN": {"neighbours_ang": "2 Ga at 2.583, 1 Ga at 2.590, 3 Sb at 2.640", "bader_charge_e": 0.1, "gap_on_a_mesh_that_misses_the_band_edges_eV": 0.96}}, {"height_ang": -5.23, "segregation_energy_eV": {"r2SCAN": 0.005}, "r2SCAN": {"neighbours_ang": "3 Ga at 2.585, 3 Sb at 2.640", "bader_charge_e": 0.1, "gap_on_a_mesh_that_misses_the_band_edges_eV": 0.96}}, {"height_ang": 5.38, "segregation_energy_eV": {"r2SCAN": 0.015}, "r2SCAN": {"neighbours_ang": "3 Ga at 2.588, 3 Sb at 2.636", "bader_charge_e": 0.1, "gap_on_a_mesh_that_misses_the_band_edges_eV": 0.95}}, {"height_ang": -7.11, "role": "the reference", "stands_at_eV": 0.0, "r2SCAN": {"neighbours_ang": "3 Ga at 2.588, 3 Sb at 2.638", "bader_charge_e": 0.1, "gap_on_a_mesh_that_misses_the_band_edges_eV": 0.97}}], "clean_fault_r2SCAN": {"energy_mJ_per_m2": 21.5, "expansion_along_the_normal_ang": 0.014, "volume_for_each_site_ang3": 28.85}, "perfect_crystal_r2SCAN": {"space_group": "F-43m (216)", "unstrained_cell_to_which_the_indices_refer": {"a_ang": 6.132, "b_ang": 6.132, "c_ang": 6.132, "alpha": 90.0, "beta": 90.0, "gamma": 90.0}, "bulk_modulus_at_fixed_shape_and_sites_GPa": 54, "unstrained_gap_eV": 0.42}, "structures_r2SCAN": {"about": "The atoms are those nearest the guest, in Å from it, with z along the fault's normal.", "cell_ang": [[13.009, -7.511, 0.0], [0.0, 15.021, 0.0], [0.0, 0.0, 35.433]], "at_a_height_of_0.03_ang": ["Cu 0.000 0.000 0.000", "Ga 0.766 -0.444 2.322", "Sb 0.804 -0.463 -2.396", "Ga -1.442 -1.677 -1.400", "Ga 0.733 2.090 -1.400", "Sb -1.490 -1.694 1.362", "Sb 0.722 2.138 1.361", "Sb 2.905 -1.677 1.313", "Ga 2.940 -1.696 -1.373", "Sb -3.606 -0.416 -2.266", "Sb -1.441 3.332 -2.267", "Ga -1.485 3.354 2.225", "Ga -3.648 -0.392 2.225", "Sb -3.617 2.088 1.302", "Ga -3.604 2.083 -1.371"], "at_the_reference": ["Cu 0.000 0.000 0.000", "Ga -1.157 1.890 -1.336", "Ga 1.058 -1.947 -1.336", "Ga 1.056 0.610 2.283", "Sb -1.186 1.898 1.396", "Sb 1.051 -1.976 1.396", "Sb -1.185 -0.684 -2.256", "Ga 3.196 1.845 -1.307", "Sb 3.208 1.852 1.350", "Sb 1.036 3.108 -2.202", "Sb 3.209 -0.657 -2.202", "Sb -3.306 -1.909 1.351", "Ga -3.341 -1.929 -1.299", "Ga -1.166 -3.183 2.257", "Ga -3.340 0.582 2.257"]}, "run_times": ["r²SCAN relaxation of the perfect crystal, in the DFT code (2 atoms): 9 s on 8 vCPUs (AMD EPYC).", "r²SCAN relaxation of a fault, with single points of it and of the perfect crystal, in the DFT code, 2 runs (20 to 40 atoms): 244 to 371 s each on 16 vCPUs (AMD EPYC, Intel Xeon).", "a search of a guest's sites and forms on the learned potential PET-MAD (240 atoms): 218 s on 16 vCPUs (AMD EPYC).", "r²SCAN runs of the wide cell without a guest, in the DFT code, 2 runs (240 atoms): 70 to 748 s each on 16 vCPUs (AMD EPYC, Intel Xeon).", "r²SCAN relaxation and single point of a guest at one site, in the DFT code, 21 runs (241 atoms): 43 to 60 s each on one H100.", "HSE06 single points on r²SCAN's structures, in the DFT code (241 atoms): 120 s on one H100.", "PBEsol search for the perfect crystal's volume, in the DFT code (2 atoms): 5 s on 8 vCPUs (AMD EPYC).", "PBEsol single points on r²SCAN's structures, in the DFT code, 2 runs (241 atoms): 23 s each on one H100."]}